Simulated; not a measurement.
{"subject": "Diffusion of Ti in place of Al, with one Al vacancy, along the Σ5 (210)[001] symmetric tilt boundary of Al3Sc (L12)", "series": ["Vacancies, alone or with a guest, diffusing along the Σ5 (210)[001] symmetric tilt boundary of Al3Sc (L12), in which the moving element changes", "Diffusion of Ti in place of Al, with one Al vacancy, along grain boundaries of Al3Sc (L12), in which the boundary changes"], "method": "Plane-wave PAW r²SCAN, at a cutoff of 360 eV, with no spin–orbit coupling, zero-point energy, tunnelling or entropy. The periodic cell has 168 sites and one defect, 9.1 Å from its images. Its size is fixed, as are the atoms at its second boundary, 13.2 Å away. The perfect crystal's cell has 108 sites, and meshes that are about as dense. A learned potential proposed the defect's forms and the hops between them, some of several atoms at once, within about 4.5 Å of the boundary. An optimiser of ours then relaxed on r²SCAN's forces the forms that might be lowest, and the forms and saddles of the lowest routes, aiming at 0.03 eV/Å, on 3 k-points and with a Gaussian smearing of 0.25 eV. Those runs had no spin. It passed by those of the host's hops that the potential, corrected by the case's DFT results, put about 0.3 eV or more under their route's top. Hops in which atoms pass from site to site in a ring round the cell, or that take an antisite about half its width from the rest of the defect, were left out. Each relaxed hop was traced from end to end, in steps that move no atom by more than about 1 Å, so a short one may have no points but its ends and its top. No frequencies were calculated. Each energy is a single point on 18 k-points, with a search for lower electronic states, extrapolated from a smearing of 0.15 eV. There the program solves a few k-points and interpolates to the rest, and the search's trials take a coarser mesh. The other methods are such single points on r²SCAN's deciding structures, on 18 k-points, scaled to their own volume of Al3Sc: PBEsol (330 eV, lengths × 0.9961) and RPBE (330 eV, lengths × 1.0128). Lengths, charges and moments are r²SCAN's. A route is a chain of hops that carries Ti on without end, at least partly along the named direction, and its migration barrier is its highest point over that defect's lowest form. A guest and its vacancy or extra atom travel together, within about half the cell's width, so routes on which they part are left out. Of the host's atoms only Al was sent from site to site, so forms and routes with antisites weren't sought, though any that turned up count. They could raise or lower the barrier. Each migration barrier counts from the lowest state in its own cell, so where the boundary binds the mover it can have a higher one than the crystal and still carry more.", "known_errors": "In random cases without a gap, a second search, twice as hard and on another potential, changed the easiest direction's value by 0.03 eV on average (2% of the mean value), and by over 0.1 eV in 4 of 32, and the other direction's by 0.02 eV on average (1% of the mean value), and by over 0.1 eV in 3 of 32. In tests, mostly of metals' grain boundaries, a new search in a cell of about twice the area changed the easiest direction's value by 0.15 eV on average (8% of the mean value), and by over 0.1 eV in 7 of 12, and the other direction's by 0.13 eV on average (6% of the mean value), and by over 0.1 eV in 3 of 11. One ordered boundary or interface at 0 K isn't a real one, which is more disordered and has many routes. ", "lab_check": "Too few measurements could be compared to pass or fail our migration barriers in conducting compounds. The mean error of r²SCAN was 1.56 eV for 3 loosely measured activation energies of guests in films of TiN (205% of their size, with all of ours too high). Such measurements disagree widely, and a film may have open gaps between its grains.", "clean_boundary": {"method": "r²SCAN", "crystal": "L12", "sigma": 5, "disorientation_deg": 36.87, "energy_J_m2": 0.9, "excess_volume_A": 0.41, "work_of_separation_J_m2": 2.28, "roomiest_hole_radius_A": 2.34, "roomiest_hole_radius_in_the_bulk_A": 2.04, "repeat_in_coincidence_cells": 1, "found_by": "A search of 1,721 trials on interatomic potentials, ranked by the learned PET-MAD, varied the grains' slide, the boundary's number of atoms and its repeat, at the crystal's composition. r²SCAN relaxed the lowest candidates, and this is the lowest of those that ended soundly, or the simplest that ties with it. Another form lies within 3% of its energy."}, "doubts": ["Some of these results are doubtful; see the notes after them."], "in_the_perfect_crystal": [{"defect": "Ti in place of Al, with one Al vacancy", "searched": {"PET-MAD": {"starts": 30, "forms": 10, "paths": 22}, "r²SCAN": {"forms": 9, "paths": 6, "further_tops_looked_at": 4}}, "forms": [{"form": "A", "Ti": {"neighbours_A": {"Al": [2.83, 2.83, 2.83, 2.83, 2.84, 2.84, 2.85, 2.85], "Sc": [2.92, 2.92, 2.96, 2.96]}, "next_atom_beyond_those_A": 4.05, "Voronoi_volume_A3": 16.7, "from_the_nearest_Al_site_A": 0.02, "Bader_charge_e": 0.72, "moment_muB": 1.22}, "emptiest_Al_site_before_it_was_emptied": {"neighbours_A": {"Sc": [2.89, 2.89, 2.89, 2.89], "Al": [2.89, 2.89, 2.89, 2.89, 2.89, 2.89, 2.89, 2.89]}, "next_atom_beyond_those_A": 4.09, "Voronoi_volume_A3": 17.1}, "nearest_atom_to_that_site_now_A": 2.86, "Ti_to_that_A": 4.07, "over_the_lowest_form_eV": {"r²SCAN": 0.0}}, {"form": "B", "Ti": {"neighbours_A": {"Al": [2.83, 2.83, 2.84, 2.84, 2.84, 2.84, 2.85, 2.85], "Sc": [2.95, 2.95, 2.95, 2.95]}, "next_atom_beyond_those_A": 4.07, "Voronoi_volume_A3": 16.8, "from_the_nearest_Al_site_A": 0.01, "Bader_charge_e": 0.71, "moment_muB": 1.24}, "emptiest_Al_site_before_it_was_emptied": {"neighbours_A": {"Sc": [2.89, 2.89, 2.89, 2.89], "Al": [2.89, 2.89, 2.89, 2.89, 2.89, 2.89, 2.89, 2.89]}, "next_atom_beyond_those_A": 4.09, "Voronoi_volume_A3": 17.1}, "nearest_atom_to_that_site_now_A": 2.85, "Ti_to_that_A": 7.64, "over_the_lowest_form_eV": {"r²SCAN": 0.08}}, {"form": "C", "Ti": {"neighbours_A": {"Al": [2.83, 2.83, 2.83, 2.84, 2.84, 2.84, 2.84, 2.84], "Sc": [2.95, 2.95, 2.95, 2.96]}, "next_atom_beyond_those_A": 4.08, "Voronoi_volume_A3": 16.8, "from_the_nearest_Al_site_A": 0.0, "Bader_charge_e": 0.71, "moment_muB": 1.23}, "emptiest_Al_site_before_it_was_emptied": {"neighbours_A": {"Sc": [2.89, 2.89, 2.89, 2.89], "Al": [2.89, 2.89, 2.89, 2.89, 2.89, 2.89, 2.89, 2.89]}, "next_atom_beyond_those_A": 4.09, "Voronoi_volume_A3": 17.1}, "nearest_atom_to_that_site_now_A": 2.86, "Ti_to_that_A": 7.64, "over_the_lowest_form_eV": {"r²SCAN": 0.09}}, {"form": "D", "Ti": {"neighbours_A": {"Al": [2.82, 2.83, 2.83, 2.83, 2.84, 2.85, 2.85, 2.86], "Sc": [2.95, 2.95, 2.95, 2.95]}, "next_atom_beyond_those_A": 4.06, "Voronoi_volume_A3": 16.8, "from_the_nearest_Al_site_A": 0.01, "Bader_charge_e": 0.71, "moment_muB": 1.25}, "emptiest_Al_site_before_it_was_emptied": {"neighbours_A": {"Sc": [2.89, 2.89, 2.89, 2.89], "Al": [2.89, 2.89, 2.89, 2.89, 2.89, 2.89, 2.89, 2.89]}, "next_atom_beyond_those_A": 4.09, "Voronoi_volume_A3": 17.1}, "nearest_atom_to_that_site_now_A": 2.85, "Ti_to_that_A": 5.01, "over_the_lowest_form_eV": {"r²SCAN": 0.14}}, {"form": "E", "Ti": {"neighbours_A": {"Al": [2.8, 2.8, 2.84, 2.86, 2.9, 2.9, 2.92], "Sc": [2.93, 2.93, 2.97, 2.98]}, "next_atom_beyond_those_A": 3.9, "Voronoi_volume_A3": 18.7, "from_the_nearest_Al_site_A": 0.13, "Bader_charge_e": 0.68, "moment_muB": 1.36}, "emptiest_Al_site_before_it_was_emptied": {"neighbours_A": {"Sc": [2.89, 2.89, 2.89, 2.89], "Al": [2.89, 2.89, 2.89, 2.89, 2.89, 2.89, 2.89, 2.89]}, "next_atom_beyond_those_A": 4.09, "Voronoi_volume_A3": 17.1}, "nearest_atom_to_that_site_now_A": 2.77, "Ti_to_that_A": 2.77, "over_the_lowest_form_eV": {"r²SCAN": 0.35}}], "main_hops": [{"hop": 1, "between_forms": ["E", "E"], "atoms_that_move_A": [["Ti", 2.65]], "Ti_at_the_top": {"neighbours_A": {"Al": [2.6, 2.6, 3.0, 3.0, 3.22, 3.22], "Sc": [2.77, 2.77]}, "next_atom_beyond_those_A": 3.73, "Voronoi_volume_A3": 21.6, "Bader_charge_e": 0.59, "moment_muB": 1.13}, "top_over_its_two_ends_eV": {"r²SCAN": [0.62, 0.62]}, "top_over_the_lowest_form_eV": {"r²SCAN": 0.97}}, {"hop": 2, "between_forms": ["one that isn't listed", "B"], "atoms_that_move_A": [["Al", 2.83]], "Al_at_the_top": {"neighbours_A": {"Al": [2.54, 2.54, 2.94, 2.95], "Sc": [2.78, 2.78]}, "next_atom_beyond_those_A": 3.43, "Voronoi_volume_A3": 21.6, "Bader_charge_e": -0.73, "moment_muB": 0.0}, "top_over_the_lowest_form_eV": {"r²SCAN": 1.08}}, {"hop": 3, "between_forms": ["A", "E"], "atoms_that_move_A": [["Al", 2.8]], "Al_at_the_top": {"neighbours_A": {"Al": [2.58, 2.58, 3.01, 3.09, 3.22], "Sc": [2.74, 2.74], "Ti": [3.22]}, "next_atom_beyond_those_A": 3.62, "Voronoi_volume_A3": 21.5, "Bader_charge_e": -0.72, "moment_muB": 0.01}, "top_over_its_two_ends_eV": {"r²SCAN": [1.12, 0.77]}, "top_over_the_lowest_form_eV": {"r²SCAN": 1.12}}, {"hop": 4, "between_forms": ["A", "D"], "atoms_that_move_A": [["Al", 2.87]], "Al_at_the_top": {"neighbours_A": {"Al": [2.53, 2.55, 2.89, 2.91], "Sc": [2.79, 2.79]}, "next_atom_beyond_those_A": 3.51, "Voronoi_volume_A3": 21.6, "Bader_charge_e": -0.72, "moment_muB": 0.0}, "top_over_its_two_ends_eV": {"r²SCAN": [1.13, 1.0]}, "top_over_the_lowest_form_eV": {"r²SCAN": 1.13}}, {"hop": 5, "between_forms": ["B", "D"], "atoms_that_move_A": [["Al", 2.83]], "Al_at_the_top": {"neighbours_A": {"Al": [2.54, 2.54, 2.93, 2.95], "Sc": [2.78, 2.78]}, "next_atom_beyond_those_A": 3.45, "Voronoi_volume_A3": 21.6, "Bader_charge_e": -0.72, "moment_muB": 0.0}, "top_over_its_two_ends_eV": {"r²SCAN": [1.08, 1.02]}, "top_over_the_lowest_form_eV": {"r²SCAN": 1.16}}], "lowest_route_in_any_direction": {"hops_in_a_repeat": 18, "repeat_A": 4.09, "highest_hop": 5, "migration_barrier_eV": {"r²SCAN": 1.16, "PBEsol": 1.09, "RPBE": 1.01}}}], "at_the_boundary": [{"defect": "Ti in place of Al, with one Al vacancy", "searched": {"PET-MAD": {"starts": 131, "forms": 120, "paths": 423}, "r²SCAN": {"forms": 22, "paths": 10, "further_tops_looked_at": 17}}, "forms": [{"form": "A", "Ti": {"height_A": 1.94, "neighbours_A": {"Al": [2.71, 2.72, 2.72, 2.79, 2.79, 2.8, 2.88, 2.9], "Sc": [2.98, 3.0, 3.21, 3.3]}, "next_atom_beyond_those_A": 4.01, "Voronoi_volume_A3": 16.9, "from_the_nearest_Al_site_A": 0.06, "moment_muB": 1.09}, "emptiest_Al_site_before_it_was_emptied": {"height_A": 1.26, "neighbours_A": {"Al": [2.56, 2.69, 2.75, 2.77, 2.77, 3.07], "Sc": [2.85, 2.85, 2.96, 2.96]}, "next_atom_beyond_those_A": 3.89, "Voronoi_volume_A3": 17.1}, "nearest_atom_to_that_site_now_A": 2.39, "Ti_to_that_A": 4.69, "over_the_lowest_form_eV": {"r²SCAN": 0.0}}, {"form": "B", "Ti": {"height_A": 2.73, "neighbours_A": {"Al": [2.72, 2.76, 2.76, 2.76, 2.83, 2.92, 2.92, 2.97], "Sc": [3.02, 3.02, 3.13, 3.13]}, "next_atom_beyond_those_A": 3.61, "Voronoi_volume_A3": 17.3, "from_the_nearest_Al_site_A": 0.16, "moment_muB": 1.0}, "emptiest_Al_site_before_it_was_emptied": {"height_A": 1.26, "neighbours_A": {"Al": [2.56, 2.69, 2.75, 2.77, 2.77, 3.07], "Sc": [2.85, 2.85, 2.96, 2.96]}, "next_atom_beyond_those_A": 3.89, "Voronoi_volume_A3": 17.1}, "nearest_atom_to_that_site_now_A": 2.27, "Ti_to_that_A": 4.14, "over_the_lowest_form_eV": {"r²SCAN": 0.01}}, {"form": "C", "Ti": {"height_A": 2.78, "neighbours_A": {"Al": [2.72, 2.74, 2.76, 2.76, 2.78, 2.93, 2.93, 2.95], "Sc": [2.99, 2.99, 3.15, 3.15]}, "next_atom_beyond_those_A": 4.08, "Voronoi_volume_A3": 17.2, "from_the_nearest_Al_site_A": 0.17, "moment_muB": 1.02}, "emptiest_Al_site_before_it_was_emptied": {"height_A": 1.26, "neighbours_A": {"Al": [2.56, 2.69, 2.75, 2.77, 2.77, 3.07], "Sc": [2.85, 2.85, 2.96, 2.96]}, "next_atom_beyond_those_A": 3.89, "Voronoi_volume_A3": 17.1}, "nearest_atom_to_that_site_now_A": 2.28, "Ti_to_that_A": 3.73, "over_the_lowest_form_eV": {"r²SCAN": 0.02}}, {"form": "D", "Ti": {"height_A": 0.12, "neighbours_A": {"Al": [2.53, 2.57, 2.66, 2.73, 2.77, 2.8], "Sc": [3.01, 3.15]}, "next_atom_beyond_those_A": 3.3, "Voronoi_volume_A3": 18.5, "from_the_nearest_Al_site_A": 0.24, "moment_muB": 0.95}, "emptiest_Al_site_before_it_was_emptied": {"height_A": 0.22, "neighbours_A": {"Al": [2.56, 2.6, 2.69, 2.76, 2.76, 2.86], "Sc": [3.07, 3.07, 3.31, 3.31]}, "next_atom_beyond_those_A": 3.94, "Voronoi_volume_A3": 18.8}, "nearest_atom_to_that_site_now_A": 2.14, "Ti_to_that_A": 4.27, "over_the_lowest_form_eV": {"r²SCAN": 0.3}}, {"form": "E", "Ti": {"height_A": 0.1, "neighbours_A": {"Al": [2.57, 2.65, 2.78, 2.78, 2.79, 2.81]}, "next_atom_beyond_those_A": 3.1, "Voronoi_volume_A3": 19.1, "from_the_nearest_Al_site_A": 0.15, "moment_muB": 1.13}, "emptiest_Al_site_before_it_was_emptied": {"height_A": 0.22, "neighbours_A": {"Al": [2.56, 2.6, 2.69, 2.76, 2.76, 2.86], "Sc": [3.07, 3.07, 3.31, 3.31]}, "next_atom_beyond_those_A": 3.94, "Voronoi_volume_A3": 18.8}, "nearest_atom_to_that_site_now_A": 2.14, "Ti_to_that_A": 4.48, "over_the_lowest_form_eV": {"r²SCAN": 0.38}}, {"form": "F", "Ti": {"height_A": 0.01, "neighbours_A": {"Al": [2.6, 2.66, 2.82, 2.85, 2.85, 3.01], "Sc": [2.95, 3.09]}, "next_atom_beyond_those_A": 3.44, "Voronoi_volume_A3": 21.1, "from_the_nearest_Al_site_A": 0.57, "moment_muB": 1.17}, "emptiest_Al_site_before_it_was_emptied": {"height_A": 1.26, "neighbours_A": {"Al": [2.56, 2.69, 2.75, 2.77, 2.77, 3.07], "Sc": [2.85, 2.85, 2.96, 2.96]}, "next_atom_beyond_those_A": 3.89, "Voronoi_volume_A3": 17.1}, "nearest_atom_to_that_site_now_A": 2.03, "Ti_to_that_A": 2.03, "host_atoms_well_off_their_sites": 1, "over_the_lowest_form_eV": {"r²SCAN": 0.58}}, {"form": "G", "Ti": {"height_A": 0.79, "neighbours_A": {"Al": [2.6, 2.71, 2.83, 2.91, 2.94, 3.09], "Sc": [2.99, 3.09]}, "next_atom_beyond_those_A": 3.36, "Voronoi_volume_A3": 21.0, "from_the_nearest_Al_site_A": 1.16, "moment_muB": 0.93}, "emptiest_Al_site_before_it_was_emptied": {"height_A": 1.93, "neighbours_A": {"Al": [2.76, 2.76, 2.77, 2.77, 2.89, 2.89, 2.98, 2.98], "Sc": [2.94, 2.95, 3.11, 3.24]}, "next_atom_beyond_those_A": 4.09, "Voronoi_volume_A3": 17.5}, "nearest_atom_to_that_site_now_A": 1.63, "Ti_to_that_A": 1.63, "over_the_lowest_form_eV": {"r²SCAN": 0.63}}, {"form": "H", "Ti": {"height_A": 0.11, "neighbours_A": {"Al": [2.56, 2.57, 2.67, 2.79, 2.8, 2.82], "Sc": [3.05, 3.06]}, "next_atom_beyond_those_A": 3.29, "Voronoi_volume_A3": 18.6, "from_the_nearest_Al_site_A": 0.21, "moment_muB": 1.02}, "emptiest_Al_site_before_it_was_emptied": {"height_A": 1.93, "neighbours_A": {"Al": [2.76, 2.76, 2.77, 2.77, 2.89, 2.89, 2.98, 2.98], "Sc": [2.94, 2.95, 3.11, 3.24]}, "next_atom_beyond_those_A": 4.09, "Voronoi_volume_A3": 17.5}, "nearest_atom_to_that_site_now_A": 2.55, "Ti_to_that_A": 4.67, "over_the_lowest_form_eV": {"r²SCAN": 0.96}}, {"form": "I", "Ti": {"height_A": 0.88, "neighbours_A": {"Al": [2.64, 2.82, 2.89, 2.89, 2.92, 2.98], "Sc": [2.89, 2.99, 3.01, 3.03]}, "next_atom_beyond_those_A": 3.47, "Voronoi_volume_A3": 19.4, "from_the_nearest_Al_site_A": 0.45, "moment_muB": 1.41}, "emptiest_Al_site_before_it_was_emptied": {"height_A": 1.26, "neighbours_A": {"Al": [2.56, 2.69, 2.75, 2.77, 2.77, 3.07], "Sc": [2.85, 2.85, 2.96, 2.96]}, "next_atom_beyond_those_A": 3.89, "Voronoi_volume_A3": 17.1}, "nearest_atom_to_that_site_now_A": 2.34, "Ti_to_that_A": 4.17, "host_atoms_well_off_their_sites": 1, "over_the_lowest_form_eV": {"r²SCAN": 1.06}}], "main_hops": [{"hop": 1, "between_forms": ["D", "G"], "atoms_that_move_A": [["Al", 2.48], ["Ti", 1.39]], "Ti_at_the_top": {"height_A": 0.21, "neighbours_A": {"Al": [2.53, 2.6, 2.62, 2.68, 2.73, 2.76], "Sc": [3.02, 3.21]}, "next_atom_beyond_those_A": 3.4, "Voronoi_volume_A3": 17.8, "moment_muB": 0.84}, "top_over_its_two_ends_eV": {"r²SCAN": [0.58, 0.25]}, "top_over_the_lowest_form_eV": {"r²SCAN": 0.88}}, {"hop": 2, "between_forms": ["E", "H"], "atoms_that_move_A": [["Al", 2.68]], "Al_at_the_top": {"height_A": 0.77, "neighbours_A": {"Al": [2.58, 2.68, 2.79, 3.07, 3.16, 3.26], "Sc": [2.79, 2.93]}, "next_atom_beyond_those_A": 3.45, "Voronoi_volume_A3": 20.9, "moment_muB": 0.0}, "top_over_its_two_ends_eV": {"r²SCAN": [0.68, 0.09]}, "top_over_the_lowest_form_eV": {"r²SCAN": 1.06}}, {"hop": 3, "between_forms": ["F", "I"], "atoms_that_move_A": [["Al", 2.19], ["Ti", 1.61]], "Ti_at_the_top": {"height_A": 0.72, "neighbours_A": {"Al": [2.73, 2.8, 2.95, 3.03, 3.07, 3.17, 3.42], "Sc": [2.87, 2.92, 3.01, 3.13]}, "next_atom_beyond_those_A": 3.7, "Voronoi_volume_A3": 20.5, "moment_muB": 1.4}, "top_over_its_two_ends_eV": {"r²SCAN": [0.77, 0.29]}, "top_over_the_lowest_form_eV": {"r²SCAN": 1.35}}, {"hop": 4, "between_forms": ["one that isn't listed", "one that isn't listed"], "atoms_that_move_A": [["Al", 2.27], ["Ti", 1.18]], "Ti_at_the_top": {"height_A": 0.86, "neighbours_A": {"Al": [2.56, 2.58, 2.74, 2.87, 2.93, 2.96, 3.09], "Sc": [3.02, 3.1]}, "next_atom_beyond_those_A": 3.51, "Voronoi_volume_A3": 19.4, "moment_muB": 0.93}, "top_over_the_lowest_form_eV": {"r²SCAN": 1.43}}], "lowest_route_along_[001]": {"hops_in_a_repeat": 14, "repeat_A": {"[001]": 4.09, "[1-20]": 0.0}, "highest_hop": 2, "migration_barrier_eV": {"r²SCAN": 1.06, "PBEsol": 0.8, "RPBE": 0.83}}, "lowest_route_along_[1-20]": {"hops_in_a_repeat": 20, "repeat_A": {"[001]": 0.0, "[1-20]": 9.14}, "highest_hop": 4, "migration_barrier_eV": {"r²SCAN": 1.43, "PBEsol": 1.19, "RPBE": 1.23}}}], "result": {"in the perfect crystal": {"migration_barrier_eV": {"r²SCAN": 1.16, "PBEsol": 1.09, "RPBE": 1.01}}, "along [001]": {"migration_barrier_eV": {"r²SCAN": 1.06, "PBEsol": 0.8, "RPBE": 0.83}}, "along [1-20]": {"migration_barrier_eV": {"r²SCAN": 1.43, "PBEsol": 1.19, "RPBE": 1.23}}, "segregation_energy_eV_negative_if_bound": {"r²SCAN": -1.21, "PBEsol": -1.26, "RPBE": -1.09}, "easiest_top_over_the_lowest_state_in_the_perfect_crystal_eV": {"r²SCAN": -0.16, "PBEsol": -0.46, "RPBE": -0.26}, "easiest_direction_less_the_perfect_crystal_eV": {"r²SCAN": -0.1, "PBEsol": -0.3, "RPBE": -0.19}, "agreement": "The methods agree on the sign. In r²SCAN, PBEsol and RPBE the migration barrier is lower along the boundary. They span 0.20 eV, or 67% of the largest.", "with_the_segregation_energy_counted": {"about": "That difference plus the segregation energy is the change in the activation energy of the flux that this defect carries, while it's dilute and in equilibrium with the perfect crystal. A strongly bound one soon fills its sites, and then gains less. Another defect may carry more.", "easiest_direction_less_the_perfect_crystal_eV": {"r²SCAN": -1.31, "PBEsol": -1.55, "RPBE": -1.27}, "agreement": "The methods agree on the sign. In r²SCAN, PBEsol and RPBE that flux has a lower activation energy along the boundary. They span 0.28 eV, or 18% of the largest."}, "log10_rates": {"about": "The common logarithm of (kT/h) exp(−E/kT), per second, with that migration barrier as E. The prefactor is assumed, and entropies and correlation are left out, so it may be off by a few powers of ten. It's for a defect that is already there.", "at_100_C": {"easiest direction": {"r²SCAN": -1.4, "PBEsol": 2.1, "RPBE": 1.7, "spread": 3.5}, "perfect crystal": {"r²SCAN": -2.8, "PBEsol": -1.8, "RPBE": -0.8, "spread": 2.0}}, "at_400_C": {"easiest direction": {"r²SCAN": 5.2, "PBEsol": 7.2, "RPBE": 6.9, "spread": 2.0}, "perfect crystal": {"r²SCAN": 4.5, "PBEsol": 5.0, "RPBE": 5.6, "spread": 1.1}}}}, "structures": {"of": "Ti in place of Al, with one Al vacancy, at the boundary, relaxed in r²SCAN", "cell_A": [[12.2598, 0.0, 0.0], [0.0, 9.1379, 0.0], [0.0, 0.0, 26.415]], "boundary_at_z_A": 13.21, "symbols": "Sc Sc Sc Sc Sc Sc Al Al Al Al Al Al Al Al Al Al Al Al Al Al Al Al Al Al Sc Sc Sc Sc Sc Sc Sc Sc Sc Sc Sc Sc Sc Sc Sc Sc Sc Sc Sc Sc Sc Sc Sc Sc Sc Sc Sc Sc Sc Sc Sc Sc Sc Sc Sc Sc Al Al Al Al Al Al Al Al Al Al Al Al Al Al Al Al Al Al Al Al Al Al Al Al Al Al Al Al Al Al Al Al Al Al Al Al Al Al Al Al Al Al Al Al Al Al Al Al Al Al Al Al Al Al Al Al Al Al Al Al Al Al Al Al Al Al Al Al Al Al Al Al Al Al Al Al Al Al Al Al Al Al Al Al Al Al Al Al Al Al Al Al Al Al Al Al Al Al Al Al Al Al Al Al Al Al Ti", "lowest_form_A": [[0.0, 8.48, 0.87], [0.0, 3.91, 25.54], [4.09, 8.48, 0.87], [4.09, 3.91, 25.54], [8.17, 8.48, 0.87], [8.17, 3.91, 25.54], [2.04, 1.54, 0.22], [2.04, 4.02, 1.26], [0.0, 2.27, 1.93], [0.0, 6.84, 24.49], [2.04, 8.59, 25.15], [2.04, 6.11, 26.2], [6.13, 1.54, 0.22], [6.13, 4.02, 1.26], [4.09, 2.27, 1.93], [4.09, 6.84, 24.49], [6.13, 8.59, 25.15], [6.13, 6.11, 26.2], [10.22, 1.54, 0.22], [10.22, 4.02, 1.26], [8.17, 2.27, 1.93], [8.17, 6.84, 24.49], [10.22, 8.59, 25.15], [10.22, 6.11, 26.2], [0.0, 5.04, 2.98], [0.0, 1.4, 4.76], [0.0, 6.88, 6.63], [0.01, 3.23, 8.42], [0.01, 8.66, 10.28], [-0.02, 5.37, 12.38], [-0.01, 0.66, 14.1], [0.03, 4.1, 16.04], [0.0, 7.76, 17.93], [0.0, 2.29, 19.79], [-0.0, 5.95, 21.65], [-0.0, 0.45, 23.43], [4.09, 5.04, 2.98], [4.09, 1.4, 4.76], [4.09, 6.88, 6.62], [4.1, 3.21, 8.49], [4.08, 8.71, 10.29], [4.11, 5.28, 12.35], [4.1, 0.64, 14.08], [4.04, 4.11, 16.07], [4.08, 7.75, 17.93], [4.08, 2.29, 19.8], [4.08, 5.95, 21.65], [4.08, 0.45, 23.43], [8.17, 5.03, 2.98], [8.17, 1.4, 4.76], [8.18, 6.88, 6.62], [8.16, 3.21, 8.48], [8.17, 8.71, 10.3], [8.15, 5.27, 12.35], [8.15, 0.68, 14.08], [8.17, 4.12, 16.14], [8.16, 7.76, 17.94], [8.17, 2.29, 19.8], [8.17, 5.95, 21.65], [8.17, 0.45, 23.43], [2.04, 6.93, 2.26], [2.04, 0.47, 2.87], [0.0, 7.81, 3.84], [2.04, 3.21, 3.89], [2.04, 5.94, 4.83], [2.04, 8.7, 5.66], [0.0, 4.13, 5.7], [2.06, 2.3, 6.63], [0.0, 0.48, 7.53], [2.06, 5.05, 7.58], [2.06, 7.83, 8.42], [2.01, 1.42, 9.41], [0.01, 5.91, 9.41], [2.02, 4.11, 10.43], [2.06, 6.78, 10.96], [2.0, 0.66, 12.03], [1.94, 3.15, 13.12], [2.06, 7.54, 13.42], [0.0, 6.87, 15.1], [2.05, 2.14, 15.48], [2.04, 8.67, 16.06], [-0.01, 1.36, 17.03], [2.04, 5.94, 16.98], [2.04, 3.23, 17.96], [2.04, 0.46, 18.84], [0.0, 5.02, 18.86], [2.04, 6.84, 19.77], [0.0, 8.68, 20.69], [2.04, 4.12, 20.75], [2.04, 1.36, 21.59], [2.04, 7.76, 22.52], [-0.0, 3.22, 22.58], [2.04, 5.03, 23.54], [2.04, 2.35, 24.15], [6.13, 6.93, 2.26], [6.13, 0.47, 2.87], [4.09, 7.81, 3.84], [6.13, 3.21, 3.9], [6.13, 5.94, 4.83], [6.13, 8.7, 5.68], [4.09, 4.13, 5.72], [6.13, 2.31, 6.63], [4.08, 0.48, 7.54], [6.13, 5.04, 7.57], [6.13, 7.81, 8.42], [6.13, 1.39, 9.36], [4.09, 5.93, 9.4], [6.12, 4.13, 10.37], [6.12, 6.8, 10.95], [4.04, 2.34, 11.36], [6.12, 0.63, 11.96], [6.12, 3.08, 13.03], [6.14, 7.64, 13.4], [6.11, 5.18, 14.46], [4.06, 6.86, 15.1], [6.12, 2.21, 15.47], [6.12, 8.66, 16.05], [4.09, 1.35, 17.03], [6.12, 5.93, 17.08], [6.12, 3.22, 18.0], [6.12, 0.45, 18.84], [4.07, 5.02, 18.87], [6.12, 6.85, 19.79], [4.08, 8.68, 20.69], [6.12, 4.12, 20.74], [6.12, 1.36, 21.59], [6.12, 7.77, 22.52], [4.08, 3.22, 22.58], [6.12, 5.03, 23.54], [6.13, 2.35, 24.16], [10.22, 6.93, 2.26], [10.22, 0.47, 2.87], [8.18, 7.81, 3.84], [10.22, 3.21, 3.89], [10.22, 5.94, 4.83], [10.22, 8.7, 5.66], [8.17, 4.13, 5.73], [10.21, 2.3, 6.63], [8.18, 0.48, 7.54], [10.21, 5.05, 7.58], [10.21, 7.83, 8.42], [10.26, 1.43, 9.4], [8.17, 5.93, 9.39], [10.26, 4.1, 10.4], [10.19, 6.79, 10.94], [8.19, 2.34, 11.33], [10.27, 0.68, 11.97], [10.32, 3.1, 13.02], [10.17, 7.67, 13.39], [10.2, 5.22, 14.46], [8.16, 6.9, 15.13], [10.2, 2.19, 15.47], [10.21, 8.66, 16.05], [8.17, 1.35, 17.04], [10.22, 5.93, 17.07], [10.22, 3.21, 17.99], [10.22, 0.46, 18.84], [8.17, 5.02, 18.88], [10.22, 6.85, 19.79], [8.17, 8.68, 20.7], [10.22, 4.11, 20.74], [10.22, 1.36, 21.59], [10.21, 7.77, 22.52], [8.17, 3.22, 22.58], [10.21, 5.03, 23.54], [10.22, 2.35, 24.15], [0.01, 2.36, 11.27]], "top_of_the_easiest_route_A": [[0.0, 8.48, 0.87], [0.0, 3.91, 25.54], [4.09, 8.48, 0.87], [4.09, 3.91, 25.54], [8.17, 8.48, 0.87], [8.17, 3.91, 25.54], [2.04, 1.54, 0.22], [2.04, 4.02, 1.26], [0.0, 2.27, 1.93], [0.0, 6.84, 24.49], [2.04, 8.59, 25.15], [2.04, 6.11, 26.2], [6.13, 1.54, 0.22], [6.13, 4.02, 1.26], [4.09, 2.27, 1.93], [4.09, 6.84, 24.49], [6.13, 8.59, 25.15], [6.13, 6.11, 26.2], [10.22, 1.54, 0.22], [10.22, 4.02, 1.26], [8.17, 2.27, 1.93], [8.17, 6.84, 24.49], [10.22, 8.59, 25.15], [10.22, 6.11, 26.2], [0.0, 5.02, 2.98], [0.0, 1.38, 4.76], [0.01, 6.84, 6.64], [0.01, 3.18, 8.49], [-0.02, 8.65, 10.34], [-0.05, 5.06, 12.25], [-0.11, 0.98, 14.07], [0.07, 4.14, 15.96], [0.01, 7.79, 17.94], [0.01, 2.32, 19.8], [0.0, 5.97, 21.64], [0.0, 0.47, 23.44], [4.08, 5.02, 2.98], [4.08, 1.38, 4.77], [4.07, 6.85, 6.64], [4.07, 3.18, 8.48], [4.06, 8.65, 10.3], [4.21, 5.18, 12.28], [4.18, 0.72, 14.11], [4.02, 4.14, 16.01], [4.07, 7.8, 17.92], [4.08, 2.32, 19.8], [4.08, 5.97, 21.65], [4.09, 0.47, 23.44], [8.17, 5.02, 2.99], [8.17, 1.38, 4.76], [8.17, 6.85, 6.61], [8.17, 3.18, 8.46], [8.2, 8.67, 10.28], [8.15, 5.21, 12.33], [8.15, 0.79, 14.07], [8.2, 4.18, 16.14], [8.18, 7.79, 17.94], [8.17, 2.33, 19.81], [8.17, 5.97, 21.64], [8.17, 0.47, 23.44], [2.04, 6.92, 2.26], [2.04, 0.46, 2.87], [0.0, 7.79, 3.85], [2.04, 3.2, 3.9], [2.04, 5.93, 4.83], [2.04, 8.68, 5.69], [-0.0, 4.1, 5.73], [2.04, 2.27, 6.64], [0.01, 0.45, 7.55], [2.04, 5.01, 7.57], [2.03, 7.76, 8.49], [2.03, 1.36, 9.43], [0.07, 5.91, 9.44], [2.07, 4.1, 10.46], [2.02, 6.89, 11.41], [0.07, 2.29, 11.34], [2.0, 0.45, 12.17], [2.07, 5.41, 14.22], [0.42, 7.38, 13.98], [2.07, 2.16, 15.47], [1.98, 8.64, 15.92], [0.01, 1.37, 17.03], [2.04, 6.01, 16.97], [2.04, 3.25, 17.96], [2.04, 0.48, 18.84], [0.02, 5.06, 18.82], [2.04, 6.88, 19.78], [0.0, 8.71, 20.7], [2.04, 4.14, 20.73], [2.04, 1.38, 21.59], [2.04, 7.78, 22.52], [0.0, 3.24, 22.57], [2.04, 5.04, 23.54], [2.04, 2.37, 24.15], [6.13, 6.92, 2.26], [6.13, 0.46, 2.87], [4.08, 7.79, 3.85], [6.13, 3.19, 3.89], [6.12, 5.92, 4.83], [6.12, 8.68, 5.67], [4.08, 4.11, 5.72], [6.12, 2.28, 6.62], [4.06, 0.45, 7.54], [6.12, 5.02, 7.58], [6.13, 7.78, 8.42], [6.12, 1.37, 9.34], [4.02, 5.92, 9.44], [6.13, 4.09, 10.33], [6.14, 6.78, 10.94], [4.05, 2.27, 11.3], [6.13, 0.58, 11.93], [6.05, 3.04, 13.04], [6.15, 7.65, 13.4], [6.16, 5.2, 14.45], [4.1, 6.95, 15.07], [6.15, 2.27, 15.5], [6.14, 8.72, 16.07], [4.09, 1.39, 17.04], [6.11, 5.98, 17.04], [6.12, 3.27, 18.0], [6.13, 0.49, 18.84], [4.06, 5.06, 18.84], [6.12, 6.88, 19.78], [4.08, 8.7, 20.69], [6.12, 4.14, 20.74], [6.13, 1.38, 21.59], [6.13, 7.78, 22.52], [4.08, 3.24, 22.58], [6.13, 5.04, 23.54], [6.13, 2.37, 24.16], [10.22, 6.92, 2.26], [10.22, 0.46, 2.87], [8.17, 7.79, 3.84], [10.22, 3.2, 3.89], [10.22, 5.92, 4.83], [10.22, 8.68, 5.68], [8.17, 4.11, 5.72], [10.22, 2.28, 6.62], [8.17, 0.45, 7.53], [10.22, 5.02, 7.58], [10.22, 7.77, 8.43], [10.22, 1.36, 9.32], [8.17, 5.9, 9.37], [10.2, 4.06, 10.34], [10.21, 6.7, 10.94], [8.14, 2.32, 11.28], [10.19, 0.72, 11.93], [10.17, 3.12, 13.1], [10.11, 7.76, 13.33], [10.29, 5.36, 14.42], [8.17, 6.94, 15.12], [10.17, 2.26, 15.54], [10.25, 8.71, 16.03], [8.17, 1.38, 17.05], [10.25, 5.98, 17.04], [10.24, 3.28, 18.0], [10.22, 0.5, 18.84], [8.18, 5.06, 18.88], [10.23, 6.88, 19.78], [8.18, 8.71, 20.69], [10.22, 4.14, 20.74], [10.22, 1.38, 21.59], [10.22, 7.78, 22.52], [8.17, 3.24, 22.58], [10.22, 5.04, 23.54], [10.22, 2.37, 24.16], [2.13, 3.06, 13.07]]}, "notes_on_the_results": {"doubts": ["For Ti in place of Al, with one Al vacancy, at the boundary: the final single point at its lowest form is magnetic, which lowers it by 0.10 eV in r²SCAN, and it wasn't relaxed in that state.", "For Ti in place of Al, with one Al vacancy, at the boundary: the final single point at its highest point along [001] is magnetic, which lowers it by 0.08 eV in r²SCAN, and it wasn't relaxed in that state.", "For Ti in place of Al, with one Al vacancy, at the boundary: the final single point at its highest point along [1-20] is magnetic, which lowers it by 0.05 eV in r²SCAN, and it wasn't relaxed in that state.", "For Ti in place of Al, with one Al vacancy, in the perfect crystal: the final single point at its lowest form is magnetic, which lowers it by 0.17 eV in r²SCAN, and it wasn't relaxed in that state.", "For Ti in place of Al, with one Al vacancy, in the perfect crystal: the final single point at its highest point in any direction is magnetic, which lowers it by 0.17 eV in r²SCAN, and it wasn't relaxed in that state."]}, "run_times": ["search for forms and paths on the learned potential PET-MAD (167 atoms): 2,508 s on 16 vCPUs (Intel Xeon).", "r²SCAN relaxations of forms, paths and saddles in the DFT code, 14 runs (167 atoms): 9 to 144 s each on one H100.", "force constants on the learned potential PET-MAD, from which DFT's optimiser starts, 12 runs (167 atoms): 43 to 271 s each on 8 vCPUs (AMD EPYC, Intel Xeon).", "search for forms and paths on the learned potential PET-MAD, 14 runs (107 to 167 atoms): 2 to 1,259 s each on 8 vCPUs (AMD EPYC, Intel Xeon).", "r²SCAN single point, with a search for lower electronic states, in the DFT code, 13 runs (167 atoms): 33 to 59 s each on one H100.", "PBEsol stresses of the perfect crystal, for its lattice, in the DFT code (4 atoms): 5 s on 16 vCPUs (AMD EPYC).", "PBEsol single point, with a search for lower electronic states, in the DFT code, 5 runs (167 to 168 atoms): 24 to 42 s each on one H100.", "RPBE stresses of the perfect crystal, for its lattice, in the DFT code (4 atoms): 5 s on 16 vCPUs (AMD EPYC).", "RPBE single point, with a search for lower electronic states, in the DFT code, 5 runs (167 to 168 atoms): 19 to 37 s each on one H100.", "r²SCAN single point, with a search for lower electronic states, in the DFT code (168 atoms): 477 s on 16 vCPUs (Intel Xeon).", "r²SCAN relaxations of forms, paths and saddles in the DFT code, 12 runs (107 atoms): 129 to 398 s each on 8 vCPUs (AMD EPYC 9755, Intel Xeon 6975P-C).", "r²SCAN single point, with a search for lower electronic states, in the DFT code, 11 runs (107 to 108 atoms): 287 to 616 s each on 8 vCPUs (AMD EPYC 9755, Intel Xeon, Intel Xeon 6975P-C).", "PBEsol single point, with a search for lower electronic states, in the DFT code, 4 runs (107 to 108 atoms): 128 to 413 s each on 8 vCPUs (AMD EPYC, AMD EPYC 9755, Intel Xeon 6975P-C).", "RPBE single point, with a search for lower electronic states, in the DFT code, 4 runs (107 to 108 atoms): 135 to 269 s each on 8 vCPUs (AMD EPYC, AMD EPYC 9755)."]}